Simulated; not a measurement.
{"series": "Pairs of B on a site of Ga with a defect on a site of As in zinc-blende GaAs, at the charge -1", "what_changes": "the partner", "about": "These values are gathered from the members' own records, and the series may have further members that aren't given here. A pair of members is compared in the methods that have both. The methods disagree on it if two put it in opposite orders, each by more than any stated margin, and it's otherwise too close to tell if one is within that margin. Signs are counted likewise. A percentage is null where the mean size is within the margin. Agreement between methods doesn't show that they're right.", "quantities": [{"quantity": "the relaxation volume with the Fermi level tied to the valence band's edge, in Å³", "methods_and_checks": ["Plane-wave PAW DFT, from supercells' stresses, with each method on its own lattice. Against measurements, and as a share of their mean size, HSE06 missed the volumes of 12 dopants in Si, Ge, GaAs and diamond by 20% on average, the pressure shifts of 16 levels in Si, Ge, GaAs and InP by 19%, and the traceless dipoles of 6 defects in Si and diamond by 26%, with every clear sign right. Most of those levels' shifts are largely the band's own. No other host was checked, and so no oxide or nitride."], "members": [{"member": "Ga on a site of As", "HSE06": -17.9, "DD-r²SCAN": -17.4, "r²SCAN": -17.9}, {"member": "O on a site of As", "HSE06": -26.4, "DD-r²SCAN": -25.9, "r²SCAN": -26.2}], "agreement": {"margin": 0.7, "all methods": {"on_each_member's_sign": {"agree": 2, "disagree": 0}, "on_each_pair's_order": {"agree": 1, "disagree": 0}}, "DD-r²SCAN against HSE06": {"on_each_member's_sign": {"agree": 2, "disagree": 0}, "on_each_pair's_order": {"agree": 1, "disagree": 0}, "mean_difference": 0.5, "mean_absolute_difference_as_percent_of_the_mean_size": 2.3, "mean_absolute_difference_in_changes_between_members_as_percent_of_their_mean_size": 0.0}, "r²SCAN against HSE06": {"on_each_member's_sign": {"agree": 2, "disagree": 0}, "on_each_pair's_order": {"agree": 1, "disagree": 0}, "mean_difference": 0.1, "mean_absolute_difference_as_percent_of_the_mean_size": 0.5, "mean_absolute_difference_in_changes_between_members_as_percent_of_their_mean_size": 2.4}}}]}